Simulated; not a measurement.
{"material": "C2/m Sb₂AsS₂(20-1) on F-43m SiGe(110)", "family": "junctions of semiconductors and insulators", "design": {"substrate": "SiGe", "film": "Sb2AsS2", "fit": 1}, "method": "One abrupt interface between two stoichiometric slabs in vacuum, at 0 K, with the film strained to the substrate. Indices are on the axes of each space group's standard setting. Each crystal was relaxed beforehand in r²SCAN+rVV10 in VASP. The learned potential PET-MAD ranked its faces and endings, and with D3 chose the arrangement, and but for magnetic metals and some other magnets set the film's thinning and inner displacements and each slab's far face, which DFT holds as they are. r²SCAN+rVV10 in our DFT code (PAW, 480 eV, dipole correction) relaxed up to 6 Å on each side of the interface, and the same atoms of each slab alone, for up to three pairs of endings. The values are those of the pair with the highest work of separation less the cost of its two cuts, which is the potential's less what the bare slabs gain in DFT. Band edges are those of the unstrained bulk crystals in HSE06, plus any spin–orbit shift from r²SCAN in VASP, lined up by the atoms' potentials in each slab's middle, and followed to the interface along any field there.", "check_against_measurements": {"summary": "The valence offsets were compared with published measurements on 103 pairs, whatever face was measured, and the conduction offsets on 40, many of them derived from measured gaps. They were 0.91 and 0.93 eV off (root mean square). Half of the valence offsets were within 0.38 eV, but 19 missed by over 1 eV, and the worst by 3.9 eV. Sorted afterwards, those with a face that is said to be made neutral by a partly filled plane, or with a warning of a field, did no better than predicting no change, and those with a gap of over 6 eV were about 1.2 eV off. The work and the dipole are unchecked. About a fifth of the library was added after this comparison: most of its magnets, ordered alloys and semimetals, every crystal of over 24 atoms, and those with Pr, Nd or a noble gas.", "properties": {"valence offset": {"bar": "missed, with a mean error in a change of 0.92 eV, against a bar of 0.35 and 1.76 for predicting no change", "least_change_taken_as_resolved": "0.95 eV"}, "conduction offset": {"bar": "missed, with a mean error in a change of 0.70 eV, against a bar of 0.35 and 1.42 for predicting no change", "least_change_taken_as_resolved": "0.95 eV"}}}, "known_limit": "Our DFT code often warns that a k-mesh, which is shifted off Γ, lacks the crystal's symmetry. For 107 bulk crystals with that warning, the HSE06 gaps were within 0.1 eV of VASP's. Its effect on the slabs is untested.", "warnings": ["Nothing tests how far the two crystals would react in time, or whether this interface could be grown. Other faces, endings or oxygen contents can give very different values."], "caution": "Some of these results are doubtful; see the notes after them.", "substrate": {"formula": "SiGe", "space_group": "F-43m", "lattice_lengths_A": [5.53, 5.53, 5.53], "face": "(110)", "cells_in_the_ending": 1, "outer_planes_before_relaxing": "SiGe, SiGe at 2.0 Å", "on_the_relaxed_bare_face": "each element's outermost atom lies at a depth of 0.0 Å for Ge and 0.8 Å for Si", "hse06_gap_eV": 1.01, "r2scan_rvv10_gap_without_spin_orbit_coupling_eV": 0.72, "spin_orbit_coupling_included": true, "bare_ionisation_energy_eV": 5.12, "bare_electron_affinity_eV": 4.11}, "film": {"formula": "Sb2AsS2", "space_group": "C2/m", "lattice_lengths_A": [10.871, 3.943, 12.561], "face": "(20-1)", "cells_in_the_ending": 1, "outer_planes_before_relaxing": "Sb₂AsS, S at 0.5 Å, SbAsS₂ at 2.6 Å, Sb at 2.9 Å", "on_the_relaxed_bare_face": "each element's outermost atom lies at a depth of 0.0 Å for Sb, 0.2 Å for As and 0.2 Å for S", "note": "The lattice lengths are the unstrained crystal's, and the bare levels the strained film's.", "hse06_gap_eV": 0.61, "r2scan_rvv10_gap_without_spin_orbit_coupling_eV": 0.35, "spin_orbit_coupling_included": true, "bare_ionisation_energy_eV": 4.44, "bare_electron_affinity_eV": 3.83}, "fit": "2 cells of Sb₂AsS₂(20-1) on 4 of SiGe(110), with [010] along [1-10], in 86.5 Å² and 204 atoms; the film is strained by −0.8% and −3.3% in the plane and +0.8% along its normal", "values": {"valence_offset_eV": 0.41, "conduction_offset_eV": 0.01, "work_of_separation_J_per_m2": 0.9, "shortest_distance_across_A": 2.11, "interface_dipole_eV": -0.27, "alignment": "between types I and II, as the two conduction edges are nearly level"}, "standard_errors": {}, "definitions": {"valence_offset_eV": "The film's valence edge less the substrate's.", "conduction_offset_eV": "The film's conduction edge less the substrate's.", "work_of_separation_J_per_m2": "The energy to part the interface into two relaxed slabs, with the film still strained.", "shortest_distance_across_A": "The shortest distance between an atom of the substrate and one of the film.", "interface_dipole_eV": "How far joining raises the film's levels against the substrate's, from where a common vacuum level puts them."}, "search": ["the learned potential PET-MAD, with D3's dispersion, relaxed 32 placings, and has a work of separation of 0.86 J/m² for this one", "SiGe ends, before relaxing and in one cell of its face, in SiGe, SiGe at 2.0 Å", "Sb₂AsS₂ ends, before relaxing and in one cell of its face, in Sb₂AsS, S at 0.5 Å, SbAsS₂ at 2.6 Å, Sb at 2.9 Å", "the far face of SiGe, away from the interface, is capped with hydrogen, which the count of atoms includes"], "other_endings": [], "bonding": "shortest distance across 2.11 Å (S–Si, the film's atom first); contacts within 1.17 times their covalent radii and 0.7 Å of both atoms' shortest: S–Si 2.3 per nm² at 2.11 Å, As–Ge 2.3 per nm² at 2.47 Å, Sb–Si 2.3 per nm² at 2.66 Å, Sb–Ge 2.3 per nm² at 2.83 Å", "structure": {"cell_A": [[3.911, 0.0, 0.0], [0.0, 22.122, 0.0], [0.0, 0.0, 64.0]], "symbols": "Ge Si Ge Si Ge Si Ge Si Ge Si Ge Si Ge Si Ge Si Ge Si Ge Si Ge Si Ge Si H H Ge Si Ge Si Ge Si Ge Si Ge Si Ge Si Ge Si Ge Si Ge Si Ge Si Ge Si Ge Si H H Ge Si Ge Si Ge Si Ge Si Ge Si Ge Si Ge Si Ge Si Ge Si Ge Si Ge Si Ge Si H H Ge Si Ge Si Ge Si Ge Si Ge Si Ge Si Ge Si Ge Si Ge Si Ge Si Ge Si Ge Si H H Sb S As Sb S S Sb As S Sb Sb S As Sb S S Sb As S Sb Sb S As Sb S S Sb As S Sb Sb S As Sb S S Sb As S Sb Sb S As Sb S S Sb As S Sb Sb S As Sb S S Sb As S Sb Sb S As Sb S S Sb As S Sb Sb S As Sb S S Sb As S Sb Sb S As Sb S S Sb As S Sb Sb S As Sb S S Sb As S Sb", "substrate_atoms": 104, "positions_from_the_learned_potential_A": [[1.96, 2.75, 7.96], [0.01, 1.4, 7.94], [0.01, 0.0, 9.88], [1.96, 4.15, 9.88], [1.96, 2.77, 11.83], [0.0, 1.38, 11.83], [0.0, 0.0, 13.79], [1.96, 4.15, 13.79], [1.96, 2.77, 15.74], [0.0, 1.38, 15.74], [0.0, 5.53, 17.7], [1.96, 4.15, 17.7], [1.96, 2.77, 19.65], [0.0, 1.38, 19.65], [0.0, 0.0, 21.61], [1.96, 4.15, 21.61], [1.96, 2.77, 23.56], [0.0, 1.38, 23.56], [0.02, 0.0, 25.52], [1.95, 4.16, 25.51], [1.97, 2.84, 27.5], [0.03, 1.47, 27.42], [0.15, 22.08, 29.22], [1.87, 4.17, 29.51], [1.96, 3.64, 6.7], [0.01, 0.52, 6.73], [1.96, 8.28, 7.96], [0.01, 6.93, 7.94], [0.01, 5.53, 9.88], [1.96, 9.68, 9.88], [1.96, 8.3, 11.83], [0.0, 6.91, 11.83], [0.0, 5.53, 13.79], [1.96, 9.68, 13.79], [1.96, 8.3, 15.74], [0.0, 6.91, 15.74], [0.0, 11.06, 17.7], [1.96, 9.68, 17.7], [1.96, 8.3, 19.65], [0.0, 6.91, 19.65], [0.0, 5.53, 21.61], [1.96, 9.68, 21.61], [1.96, 8.3, 23.56], [0.0, 6.91, 23.56], [3.9, 5.53, 25.51], [1.93, 9.66, 25.54], [1.88, 8.21, 27.46], [3.84, 6.83, 27.52], [3.81, 5.57, 29.56], [1.8, 9.68, 29.33], [1.96, 9.17, 6.7], [0.01, 6.05, 6.73], [1.96, 13.81, 7.96], [0.01, 12.46, 7.94], [0.01, 11.06, 9.88], [1.96, 15.21, 9.88], [1.96, 13.83, 11.83], [0.0, 12.44, 11.83], [0.0, 11.06, 13.79], [1.96, 15.21, 13.79], [1.96, 13.83, 15.74], [0.0, 12.44, 15.74], [0.0, 16.59, 17.7], [1.96, 15.21, 17.7], [1.96, 13.83, 19.65], [0.0, 12.44, 19.65], [0.0, 11.06, 21.61], [1.96, 15.21, 21.61], [1.96, 13.83, 23.56], [0.0, 12.44, 23.56], [3.89, 11.06, 25.52], [1.96, 15.22, 25.51], [1.94, 13.9, 27.5], [3.88, 12.53, 27.42], [3.76, 11.01, 29.23], [2.03, 15.23, 29.51], [1.96, 14.7, 6.7], [0.01, 11.58, 6.73], [1.96, 19.34, 7.96], [0.01, 17.99, 7.94], [0.01, 16.59, 9.88], [1.96, 20.74, 9.88], [1.96, 19.36, 11.83], [0.0, 17.98, 11.83], [0.0, 16.59, 13.79], [1.96, 20.74, 13.79], [1.96, 19.36, 15.74], [0.0, 17.97, 15.74], [0.0, 0.0, 17.7], [1.96, 20.74, 17.7], [1.96, 19.36, 19.65], [0.0, 17.97, 19.65], [0.0, 16.59, 21.61], [1.96, 20.74, 21.61], [1.96, 19.36, 23.56], [0.0, 17.97, 23.56], [0.01, 16.59, 25.51], [1.98, 20.72, 25.53], [2.02, 19.27, 27.45], [0.06, 17.9, 27.52], [0.09, 16.64, 29.55], [2.12, 20.75, 29.32], [1.96, 20.23, 6.7], [0.01, 17.11, 6.73], [1.03, 10.63, 57.3], [2.98, 7.91, 57.07], [2.98, 12.44, 57.09], [2.98, 16.99, 57.12], [1.02, 15.17, 56.85], [1.03, 10.0, 54.91], [2.98, 8.17, 54.65], [2.98, 12.74, 54.68], [2.99, 17.26, 54.68], [1.03, 14.55, 54.43], [2.99, 10.79, 51.91], [1.03, 8.05, 51.62], [1.03, 12.6, 51.64], [1.03, 17.12, 51.64], [2.99, 15.31, 51.36], [2.99, 10.16, 49.48], [1.03, 8.36, 49.19], [1.03, 12.89, 49.2], [1.03, 17.44, 49.21], [2.99, 14.69, 48.93], [1.03, 10.9, 46.43], [2.99, 8.15, 46.15], [2.99, 12.7, 46.16], [2.99, 17.23, 46.17], [1.03, 15.42, 45.88], [1.03, 10.27, 44.01], [2.99, 8.47, 43.71], [2.99, 12.99, 43.72], [2.98, 17.55, 43.73], [1.03, 14.8, 43.45], [2.99, 11.01, 40.95], [1.03, 8.26, 40.67], [1.03, 12.81, 40.68], [1.03, 17.34, 40.69], [2.99, 15.53, 40.4], [2.99, 10.38, 38.53], [1.03, 8.58, 38.23], [1.03, 13.1, 38.25], [1.03, 17.66, 38.25], [2.99, 14.91, 37.97], [2.27, 10.28, 34.99], [3.23, 8.06, 34.54], [0.27, 11.7, 33.87], [2.44, 16.85, 35.24], [0.62, 15.19, 35.12], [1.58, 9.01, 31.32], [3.5, 7.17, 31.89], [3.86, 12.12, 31.41], [2.46, 16.68, 32.71], [1.91, 13.91, 31.82], [2.98, 21.69, 57.3], [1.02, 18.97, 57.07], [1.02, 1.38, 57.09], [1.02, 5.93, 57.12], [2.98, 4.11, 56.85], [2.99, 21.06, 54.91], [1.03, 19.23, 54.65], [1.03, 1.68, 54.68], [1.03, 6.2, 54.68], [2.98, 3.49, 54.43], [1.03, 21.86, 51.91], [2.99, 19.11, 51.62], [2.99, 1.53, 51.64], [2.99, 6.06, 51.64], [1.03, 4.25, 51.36], [1.03, 21.22, 49.48], [2.99, 19.42, 49.19], [2.99, 1.82, 49.2], [2.98, 6.38, 49.21], [1.03, 3.63, 48.93], [2.99, 21.96, 46.43], [1.03, 19.22, 46.15], [1.03, 1.64, 46.16], [1.03, 6.17, 46.17], [2.99, 4.36, 45.88], [2.99, 21.33, 44.01], [1.03, 19.53, 43.71], [1.03, 1.93, 43.72], [1.03, 6.49, 43.73], [2.99, 3.74, 43.45], [1.03, 22.07, 40.95], [2.99, 19.32, 40.67], [2.99, 1.75, 40.68], [2.99, 6.28, 40.69], [1.03, 4.47, 40.4], [1.03, 21.44, 38.53], [2.99, 19.64, 38.23], [2.99, 2.04, 38.25], [2.98, 6.6, 38.25], [1.03, 3.84, 37.97], [1.65, 21.33, 34.99], [0.71, 19.1, 34.55], [3.65, 0.62, 33.87], [1.49, 5.8, 35.25], [3.32, 4.14, 35.13], [2.34, 20.07, 31.3], [0.43, 18.23, 31.88], [0.06, 1.06, 31.41], [1.47, 5.63, 32.72], [2.0, 2.85, 31.82]], "relaxed_positions_A": [[1.96, 2.75, 7.96], [0.01, 1.4, 7.94], [0.01, 0.0, 9.88], [1.96, 4.15, 9.88], [1.96, 2.77, 11.83], [0.0, 1.38, 11.83], [0.0, 0.0, 13.79], [1.96, 4.15, 13.79], [1.96, 2.77, 15.74], [0.0, 1.38, 15.74], [0.0, 5.53, 17.7], [1.96, 4.15, 17.7], [1.96, 2.77, 19.65], [0.0, 1.38, 19.65], [0.0, 0.0, 21.61], [1.96, 4.15, 21.61], [1.96, 2.77, 23.56], [0.0, 1.38, 23.56], [0.02, -0.0, 25.52], [1.96, 4.16, 25.51], [1.98, 2.84, 27.51], [0.04, 1.48, 27.41], [0.13, 22.05, 29.19], [1.92, 4.17, 29.51], [1.96, 3.64, 6.7], [0.01, 0.52, 6.73], [1.96, 8.28, 7.96], [0.01, 6.93, 7.94], [0.01, 5.53, 9.88], [1.96, 9.68, 9.88], [1.96, 8.3, 11.83], [0.0, 6.91, 11.83], [0.0, 5.53, 13.79], [1.96, 9.68, 13.79], [1.96, 8.3, 15.74], [0.0, 6.91, 15.74], [0.0, 11.06, 17.7], [1.96, 9.68, 17.7], [1.96, 8.3, 19.65], [0.0, 6.91, 19.65], [0.0, 5.53, 21.61], [1.96, 9.68, 21.61], [1.96, 8.3, 23.56], [0.0, 6.91, 23.56], [3.91, 5.53, 25.51], [1.94, 9.66, 25.54], [1.91, 8.2, 27.46], [3.87, 6.82, 27.52], [3.86, 5.58, 29.57], [1.81, 9.67, 29.32], [1.96, 9.17, 6.7], [0.01, 6.05, 6.73], [1.96, 13.81, 7.96], [0.01, 12.46, 7.94], [0.01, 11.06, 9.88], [1.96, 15.21, 9.88], [1.96, 13.83, 11.83], [0.0, 12.44, 11.83], [0.0, 11.06, 13.79], [1.96, 15.21, 13.79], [1.96, 13.83, 15.74], [0.0, 12.44, 15.74], [0.0, 16.59, 17.7], [1.96, 15.21, 17.7], [1.96, 13.83, 19.65], [0.0, 12.44, 19.65], [0.0, 11.06, 21.61], [1.96, 15.21, 21.61], [1.96, 13.83, 23.56], [0.0, 12.44, 23.56], [3.9, 11.06, 25.52], [1.95, 15.22, 25.51], [1.93, 13.9, 27.51], [3.88, 12.54, 27.41], [3.78, 10.99, 29.19], [1.99, 15.23, 29.51], [1.96, 14.7, 6.7], [0.01, 11.58, 6.73], [1.96, 19.34, 7.96], [0.01, 17.99, 7.94], [0.01, 16.59, 9.88], [1.96, 20.74, 9.88], [1.96, 19.36, 11.83], [0.0, 17.98, 11.83], [0.0, 16.59, 13.79], [1.96, 20.74, 13.79], [1.96, 19.36, 15.74], [0.0, 17.97, 15.74], [0.0, 0.0, 17.7], [1.96, 20.74, 17.7], [1.96, 19.36, 19.65], [0.0, 17.97, 19.65], [0.0, 16.59, 21.61], [1.96, 20.74, 21.61], [1.96, 19.36, 23.56], [0.0, 17.97, 23.56], [0.0, 16.59, 25.51], [1.97, 20.72, 25.54], [2.0, 19.26, 27.46], [0.04, 17.89, 27.51], [0.05, 16.64, 29.57], [2.1, 20.73, 29.32], [1.96, 20.23, 6.7], [0.01, 17.11, 6.73], [0.98, 10.53, 57.28], [2.94, 7.82, 57.06], [2.94, 12.34, 57.08], [2.94, 16.9, 57.1], [0.98, 15.07, 56.84], [0.99, 9.91, 54.9], [2.94, 8.07, 54.64], [2.94, 12.64, 54.67], [2.95, 17.16, 54.67], [0.99, 14.45, 54.42], [2.95, 10.7, 51.9], [0.99, 7.95, 51.61], [0.99, 12.5, 51.63], [0.99, 17.02, 51.63], [2.94, 15.22, 51.35], [2.95, 10.07, 49.47], [0.99, 8.27, 49.18], [0.99, 12.79, 49.19], [0.99, 17.34, 49.2], [2.95, 14.59, 48.92], [0.99, 10.81, 46.42], [2.94, 8.06, 46.13], [2.95, 12.61, 46.15], [2.94, 17.13, 46.16], [0.99, 15.32, 45.87], [0.99, 10.18, 43.99], [2.94, 8.37, 43.7], [2.94, 12.9, 43.71], [2.94, 17.45, 43.72], [0.99, 14.7, 43.44], [2.95, 10.92, 40.94], [0.99, 8.17, 40.66], [0.99, 12.72, 40.67], [0.99, 17.24, 40.68], [2.94, 15.43, 40.39], [2.95, 10.28, 38.52], [0.99, 8.48, 38.22], [0.99, 13.01, 38.23], [0.99, 17.56, 38.24], [2.95, 14.81, 37.96], [2.23, 10.19, 35.0], [3.25, 8.01, 34.73], [0.23, 11.58, 33.81], [2.43, 16.74, 35.24], [0.6, 15.08, 35.06], [1.62, 9.06, 31.33], [3.56, 7.18, 31.89], [3.86, 12.14, 31.38], [2.4, 16.67, 32.69], [1.91, 13.91, 31.81], [2.94, 21.59, 57.28], [0.98, 18.88, 57.06], [0.98, 1.28, 57.08], [0.98, 5.83, 57.1], [2.94, 4.01, 56.84], [2.95, 20.97, 54.9], [0.99, 19.13, 54.64], [0.99, 1.58, 54.67], [0.99, 6.1, 54.67], [2.94, 3.39, 54.42], [0.99, 21.76, 51.9], [2.94, 19.01, 51.61], [2.95, 1.44, 51.63], [2.94, 5.96, 51.63], [0.99, 4.16, 51.35], [0.99, 21.13, 49.47], [2.94, 19.33, 49.18], [2.94, 1.73, 49.19], [2.94, 6.28, 49.2], [0.99, 3.53, 48.92], [2.95, 21.87, 46.42], [0.99, 19.12, 46.13], [0.99, 1.55, 46.15], [0.99, 6.07, 46.16], [2.94, 4.26, 45.87], [2.95, 21.24, 43.99], [0.99, 19.43, 43.7], [0.99, 1.84, 43.71], [0.99, 6.39, 43.72], [2.95, 3.64, 43.44], [0.99, 21.98, 40.94], [2.94, 19.23, 40.66], [2.95, 1.66, 40.67], [2.94, 6.18, 40.68], [0.99, 4.37, 40.39], [0.99, 21.35, 38.52], [2.94, 19.54, 38.22], [2.94, 1.95, 38.23], [2.94, 6.5, 38.24], [0.99, 3.75, 37.96], [1.69, 21.25, 35.0], [0.68, 19.07, 34.73], [3.68, 0.52, 33.81], [1.49, 5.68, 35.24], [3.32, 4.02, 35.05], [2.3, 20.12, 31.33], [0.35, 18.24, 31.88], [0.05, 1.08, 31.38], [1.52, 5.61, 32.7], [2.0, 2.85, 31.81]], "largest_force_eV_per_A": 0.062}, "notes_on_the_results": {"warnings": ["Alone, the slab of SiGe has states deep in its gap, as a face that isn't fully reconstructed does. Its bare levels, the dipole and the work may therefore be far from a real surface's, and so may the line-up where the crystals hardly bond.", "The joined cell has rearranged, moving an atom of S in Sb₂AsS₂ by 2.3 Å, and another search could end elsewhere."]}, "run_times": ["structure search with the learned potential PET-MAD and D3 (204 atoms): 423 s on 16 vCPUs (AMD EPYC).", "r²SCAN+rVV10 potentials and edges of a bulk crystal in our DFT code, 2 runs (2 to 10 atoms): 3 to 7 s each on 16 vCPUs (AMD EPYC).", "HSE06 band edges of a bulk crystal in our DFT code, 2 runs (2 to 10 atoms): 4 to 13 s each on 16 vCPUs (AMD EPYC).", "r²SCAN+rVV10 relaxation of a slab in our DFT code, 3 runs (100 to 204 atoms): 206 to 1,705 s each on 16 vCPUs (Intel Xeon).", "r²SCAN+rVV10 single point of a slab in our DFT code (204 atoms): 162 s on 60 vCPUs (AMD EPYC).", "r²SCAN+rVV10 single point of a slab in our DFT code, 2 runs (100 to 104 atoms): 101 to 260 s each on 16 vCPUs (Intel Xeon)."]}